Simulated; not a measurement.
{"formula": "IrAs3O9", "space_group": "P-1", "property": "orbital make-up of the electronic states", "method": {"name": "r²SCAN, with Löwdin's projections of the states", "program": "our DFT code", "known_error": "In our tests on 61 crystals, our DFT code and VASP agreed within 0.05 eV on a centre and 1 point on a share nine times in ten, but another choice of orbitals often changes a share by 10 to 60% of itself, and typically moves a centre by 0.1 eV, or by 0.3 for an early metal's d and 0.7 for a metal's p."}, "notes": ["Our DFT code projects the states on free atoms' orbitals, made orthogonal by Löwdin's method, and our own script averages over energy, so counts and shares are approximate.", "A shell's centre is the mean energy of the middle 80% of its filled states, over all its element's atoms, and its marks are the means around their 10% and 90% points. Its count includes its share of the bonds, so a formally empty shell has one too.", "What a shell has below the lowest energy that is counted, as in the 2s bands of N, O and F, is left out, so its count can be short.", "Energies are from the valence-band top, and states are counted down to −12 eV, or −17 for As 4s. A shell may have gaps between its marks, so its centre is a mean and needn't be a level. Weight in a distant band can pull a mark far out, and the centre too.", "The shares of the highest filled and the lowest empty state are means over any states that are degenerate with them. Those within 0.3 eV can differ, since a flatter band nearby can outweigh that state.", "The rest of the states lies in shells that aren't named, such as most elements' outer s, or in no orbital, as between the atoms. Most metals' empty p shells aren't projected on, so their neighbours' counts and shares take in part of that weight.", "These states are calculated without spin–orbit coupling, which would split Ir 5d.", "The remaining notes are on the crystal's structure and ground state.", "In our tests on compounds of Rh, Ir, Pd, Pt or Au with oxygen or a halogen, the gap in r²SCAN was typically 30 to 50% narrower than HSE06's, which may itself be too wide.", "With spin–orbit coupling a gap in r²SCAN is usually too narrow, so it needn't be nearer the real one than the gap without."], "values": {"filled_shells": {"Ir 5d": {"electrons_per_atom": 7.0, "centre_eV": -2.21, "lower_mark_eV": -7.1, "upper_mark_eV": -0.2}, "As 4s": {"electrons_per_atom": 0.6, "centre_eV": -11.27, "lower_mark_eV": -13.2, "upper_mark_eV": -5.6}, "As 4p": {"electrons_per_atom": 1.2, "centre_eV": -7.28, "lower_mark_eV": -9.3, "upper_mark_eV": -4.0}, "O 2p": {"electrons_per_atom": 4.7, "centre_eV": -4.98, "lower_mark_eV": -8.3, "upper_mark_eV": -3.0}}, "shares_within_0.3_eV_of_the_valence_band_top_percent": {"Ir 5d": 68, "O 2p": 28, "As 4p": 2, "As 4s": 1, "the rest": 2}, "shares_within_0.3_eV_of_the_conduction_band_bottom_percent": {"As 4s": 35, "O 2p": 32, "Ir 5d": 4, "As 4p": 3, "the rest": 26}, "shares_of_the_highest_filled_state_percent": {"Ir 5d": 68, "O 2p": 30, "As 4p": 1, "the rest": 1}, "shares_of_the_lowest_empty_state_percent": {"As 4s": 34, "O 2p": 30, "Ir 5d": 5, "As 4p": 2, "the rest": 30}}, "structure": {"cell": {"a": 5.227, "b": 7.507, "c": 10.478, "alpha": 96.95, "beta": 93.08, "gamma": 92.76}, "sites": [["Ir", "1a", 0, 0, 0], ["Ir", "1g", 0, 0.5, 0.5], ["As", "2i", 0.2212, 0.3113, 0.2286], ["As", "2i", 0.4679, 0.036, 0.8201], ["As", "2i", 0.4982, 0.3387, 0.6356], ["O", "2i", 0.0715, 0.2596, 0.0845], ["O", "2i", 0.079, 0.2932, 0.3651], ["O", "2i", 0.1594, 0.069, 0.8384], ["O", "2i", 0.1834, 0.3643, 0.6313], ["O", "2i", 0.3262, 0.8846, 0.057], ["O", "2i", 0.3374, 0.6485, 0.4953], ["O", "2i", 0.3541, 0.5286, 0.2276], ["O", "2i", 0.4522, 0.8733, 0.3198], ["O", "2i", 0.4988, 0.1891, 0.2342]], "relaxed_in": "r²SCAN", "starting_structure": "a guess, made by putting other elements into another crystal's structure, and relaxing or resizing it with learned potentials"}, "ground_state": {"method": "r²SCAN", "program": "our DFT code", "energy_above_hull_meV_per_atom": 77, "magnetic_order": "none"}, "run_times": {"this_property": ["Our DFT code, r²SCAN single point with density of states (26 atoms, 60 k-points, 528-point k-mesh for the density of states): 72 s on 16 vCPUs (AMD EPYC)."]}}